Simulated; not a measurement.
{"formula": "Au2ScO4", "space_group": "C2/c", "property": "magnetic ground state among collinear orders", "method": {"name": "r²SCAN", "program": "dft", "known_error": "On insulators without a U in our tests, it told rightly whether a magnet has a net moment or is an antiferromagnet in 124 of 135, missed measured ordered moments by 0.4 μB on average, and gave an order to 9 of 22 that really have none. Its competing phases and elements may have used any of our builds. Put on one zero, their energies agreed within 0.13 meV per atom in nine of ten, but about one magnetic run in fifty ended in another state."}, "notes": ["The moments are spins alone, and a site's is that within a sphere whose radius is about 0.4 of its atom's shortest bond.", "A label such as Au1 counts that element's sites, in the structure's order.", "The values with spin–orbit coupling rest on a further run, with no atom moved and the spins started along c. All the others leave it out."], "caution": "Some of these results are doubtful; see the notes after them.", "structure": {"cell": {"a": 8.04, "b": 9.795, "c": 5.752, "beta": 132.81}, "sites": [["Au", "4a", 0, 0, 0], ["Au", "4c", 0.25, 0.25, 0], ["Sc", "4e", 0, 0.3741, 0.25], ["O", "8f", 0.1666, 0.4281, 0.0788], ["O", "8f", 0.1848, 0.184, 0.2613]], "relaxed_in": "r²SCAN", "starting_structure": "a guess, made by putting other elements into another crystal's structure, and relaxing or resizing it with learned potentials"}, "values": {"magnetic_order": "antiferromagnetic", "kind_of_order_is_decided_in_this_method": true, "net_moment_μB_per_formula_unit": 0.0, "site_moments_μB": {"Au1": [0.42, -0.42], "O1": [0.12, -0.12], "O2": [0.12, -0.12]}, "with_spin_orbit": {"sizes_of_spin_moments_μB": {"Au": {"from": 0.0, "to": 0.42}}}, "without_it_on_the_same_k_points": {"sizes_of_spin_moments_μB": {"Au": {"from": 0.0, "to": 0.42}}}, "list_of_orders": [{"order": "the ground state's order (spins opposed in all of the Au1–Au1 pairs at 2.88 Å, none at 5.72 Å and none at 5.91 Å)", "energy_meV_per_magnetic_atom": -16.4}, {"order": "spins opposed in half of the Au1–Au1 pairs at 2.88 Å, half at 5.72 Å and all at 5.91 Å", "energy_meV_per_magnetic_atom": -12.0}, {"order": "spins opposed in half of the Au1–Au1 pairs at 2.88 Å, none at 5.72 Å and none at 5.91 Å", "energy_meV_per_magnetic_atom": -9.5}, {"order": "spins opposed in none of the Au1–Au1 pairs at 2.88 Å, half at 5.72 Å and all at 5.91 Å", "energy_meV_per_magnetic_atom": -9.4}, {"order": "parallel spins", "energy_meV_per_magnetic_atom": 0}]}, "ground_state": {"method": "r²SCAN", "program": "dft", "energy_above_hull_meV_per_atom": 131}, "notes_on_the_results": {"notes": ["By their coarse meshes of k-points, the list's energies can be several meV off.", "Spins are opposed in all of the Au1–Au1 pairs at 2.88 Å. The spins form alternating (1 0 −1) layers, 2.9 Å apart.", "This is the lowest state found from 11 collinear starts. The list's distances and energies, per magnetic atom, are from rougher runs with fewer k-points, on the structure relaxed from parallel spins. With the full k-points, and relaxed only where that promised a gain, this state lies 16.3 meV per magnetic atom below parallel spins. Relaxing this order promised next to no gain, so its structure is the one to which the parallel start relaxed. The list leaves out further states, from −9.0 up. The atoms that count as magnetic here are half of the Au.", "Without a U, the gap in r²SCAN of a compound with moments on an open d shell can be several times too narrow."]}}